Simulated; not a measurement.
{"series": "Pairs of Ge on a site of Ga with a defect on a site of O in β-Ga2O3, at the charge 0", "what_changes": "the partner", "about": "These values are gathered from the members' own records, and the series may have further members that aren't given here. A pair of members is compared in the methods that have both. The methods disagree on it if two put it in opposite orders, each by more than any stated margin, and it's otherwise too close to tell if one is within that margin. Signs are counted likewise. A percentage is null where the mean size is within the margin. Agreement between methods doesn't show that they're right.", "quantities": [{"quantity": "the relaxation volume, in Å³", "methods_and_checks": ["Plane-wave PAW DFT, from supercells' stresses, with each method on its own lattice. Against measurements, and as a share of their mean size, HSE06 missed the volumes of 12 dopants in Si, Ge, GaAs and diamond by 20% on average, the pressure shifts of 16 levels in Si, Ge, GaAs and InP by 19%, and the traceless dipoles of 6 defects in Si and diamond by 26%, with every clear sign right. Most of those levels' shifts are largely the band's own. No other host was checked, and so no oxide or nitride."], "members": [{"member": "C on a site of O", "HSE06": 3.6, "DD-r²SCAN": 3.6, "r²SCAN": 3.6}, {"member": "N on a site of O", "HSE06": 0.9, "DD-r²SCAN": 1.0, "r²SCAN": 1.1}], "agreement": {"margin": 0.7, "all methods": {"on_each_member's_sign": {"agree": 2, "disagree": 0}, "on_each_pair's_order": {"agree": 1, "disagree": 0}}, "DD-r²SCAN against HSE06": {"on_each_member's_sign": {"agree": 2, "disagree": 0}, "on_each_pair's_order": {"agree": 1, "disagree": 0}, "mean_difference": 0.05, "mean_absolute_difference_as_percent_of_the_mean_size": 2.2, "mean_absolute_difference_in_changes_between_members_as_percent_of_their_mean_size": 3.7}, "r²SCAN against HSE06": {"on_each_member's_sign": {"agree": 2, "disagree": 0}, "on_each_pair's_order": {"agree": 1, "disagree": 0}, "mean_difference": 0.1, "mean_absolute_difference_as_percent_of_the_mean_size": 4.4, "mean_absolute_difference_in_changes_between_members_as_percent_of_their_mean_size": 7.4}}}]}